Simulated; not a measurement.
{"formula": "Gd4Zr3O12", "space_group": "P1", "property": "phonon spectrum", "method": {"name": "harmonic phonons by finite displacements in r²SCAN", "program": "The DFT code for the forces and phonopy 4.13 for the interpolation, with our own scripts for the force constants and sums", "known_error": "In our tests of r²SCAN on magnetic insulators, mostly with a U, the highest optical frequency at Γ, without any longitudinal shift, was typically 1% from the measured one and at worst 35% (17 crystals), and the entropy, which lacks the spins' part, up to 22% too low (4)."}, "notes": ["The force constants are from frozen waves at 8 distinct wavevectors, on a superlattice that is at least 12 Å across.", "The LO–TO splitting is from Born charges and ε∞ found by perturbation theory with PBEsol, on the crystal as relaxed in PBEsol, so the longitudinal modes and the highest frequency are less sure than the rest.", "The optical frequencies at Γ are without the shift of the longitudinal modes.", "The sums over the modes are given whether or not the crystal survives to each temperature, and leave out anharmonicity, thermal expansion and the spins' part.", "The forces are those of its calculated ferrimagnetic order at 0 K.", "An instability between the calculated wavevectors could be missed, as could a weak one to a uniform strain.", "The Debye temperature is that of a Debye spectrum with the same mean frequency, and can lie far from the usual one, which rests on the sound waves.", "The dispersion's lines are in the reciprocal axes of the conventional cell, and run from Γ up to the wave that doubles the primitive cell. A point with * is interpolated, which is least sure for the lowest branches, and can make a real mode imaginary. At ζ = 0 the longitudinal modes have their shift for that direction.", "Wavevectors q are in the reciprocal axes of the conventional cell.", "The remaining notes are on the crystal's structure and ground state.", "The gap in r²SCAN is typically 20 to 30% too narrow, by our tests.", "r²SCAN can choose the wrong magnetic order, or give one to a crystal that really has none."], "caution": "The crystal's structure or ground state is in some doubt; see the notes after the results.", "structure": {"cell": {"a": 6.436, "b": 6.451, "c": 6.45, "alpha": 98.64, "beta": 99.85, "gamma": 99.16}, "sites": [["Gd", "1a", 0, 0, 0], ["Gd", "1a", 0.0926, 0.558, 0.254], ["Gd", "1a", 0.5329, 0.3015, 0.1723], ["Gd", "1a", 0.6974, 0.8347, 0.4734], ["Zr", "1a", 0.2514, 0.0898, 0.5564], ["Zr", "1a", 0.3866, 0.6921, 0.8578], ["Zr", "1a", 0.7775, 0.3944, 0.7242], ["O", "1a", 0.0728, 0.6033, 0.895], ["O", "1a", 0.2147, 0.2568, 0.302], ["O", "1a", 0.322, 0.7774, 0.5518], ["O", "1a", 0.3385, 0.0048, 0.9349], ["O", "1a", 0.4441, 0.3763, 0.7714], ["O", "1a", 0.4631, 0.6404, 0.1716], ["O", "1a", 0.5698, 0.1387, 0.4783], ["O", "1a", 0.7074, 0.7452, 0.8079], ["O", "1a", 0.8141, 0.5067, 0.4468], ["O", "1a", 0.8194, 0.2851, 0.0212], ["O", "1a", 0.9794, 0.1396, 0.6794], ["O", "1a", 0.988, 0.8807, 0.3076]], "relaxed_in": "r²SCAN", "starting_structure": "a guess, made by putting other elements into another crystal's structure, and relaxing or resizing it with learned potentials"}, "values": {"has_imaginary_modes": false, "highest_frequency_cm-1": 708, "optical_frequencies_at_gamma_cm-1": [90, 98, 107, 117, 121, 124, 131, 147, 156, 160, 164, 179, 182, 189, 192, 214, 218, 232, 255, 259, 273, 285, 288, 298, 315, 318, 322, 330, 334, 343, 348, 359, 368, 372, 380, 392, 396, 404, 407, 437, 460, 468, 480, 493, 508, 516, 538, 544, 559, 574, 584, 637, 654, 701], "highest_longitudinal_frequency_at_gamma_cm-1": 704, "frequencies_at_zone_boundary_cm-1": {"q = (1/2, 0, 1/2)": [54, 88, 92, 94, 105, 108, 110, 114, 120, 127, 134, 139, 151, 170, 176, 187, 201, 209, 219, 225, 232, 246, 261, 263, 282, 285, 290, 297, 308, 313, 329, 340, 349, 364, 366, 373, 391, 393, 396, 413, 420, 426, 452, 463, 473, 496, 515, 527, 531, 542, 561, 573, 588, 616, 638, 670, 706], "q = (1/2, 1/2, 1/2)": [64, 77, 91, 99, 105, 113, 117, 119, 123, 125, 128, 133, 147, 160, 185, 202, 206, 210, 219, 223, 236, 242, 247, 263, 271, 279, 292, 300, 301, 310, 317, 324, 353, 359, 371, 373, 383, 397, 404, 413, 420, 433, 445, 463, 492, 503, 508, 516, 533, 535, 547, 581, 609, 616, 649, 664, 702], "q = (0, 1/2, 1/2)": [66, 77, 87, 98, 101, 107, 114, 116, 125, 128, 133, 139, 161, 169, 179, 188, 200, 204, 211, 218, 240, 252, 261, 272, 281, 286, 290, 304, 309, 319, 321, 328, 346, 354, 366, 372, 380, 393, 405, 408, 427, 431, 450, 454, 475, 503, 512, 527, 534, 539, 558, 566, 585, 621, 652, 663, 704], "q = (0, 0, 1/2)": [69, 76, 81, 85, 95, 101, 107, 119, 124, 130, 136, 144, 151, 169, 177, 185, 196, 207, 211, 232, 238, 255, 261, 274, 284, 294, 298, 300, 304, 315, 320, 323, 340, 351, 369, 373, 394, 398, 406, 412, 429, 436, 446, 467, 473, 486, 507, 518, 532, 537, 558, 570, 595, 627, 644, 662, 702], "q = (1/2, 0, 0)": [70, 80, 85, 85, 100, 101, 110, 121, 123, 129, 132, 144, 152, 159, 175, 179, 197, 210, 220, 225, 233, 246, 261, 275, 284, 295, 299, 306, 307, 323, 332, 336, 348, 353, 362, 365, 378, 390, 408, 411, 432, 448, 453, 460, 474, 485, 508, 525, 533, 537, 555, 578, 596, 611, 632, 667, 706], "q = (1/2, 1/2, 0)": [72, 82, 90, 95, 98, 103, 110, 117, 126, 132, 139, 141, 158, 166, 178, 189, 198, 209, 220, 224, 234, 240, 250, 269, 278, 288, 297, 303, 309, 318, 327, 331, 344, 354, 358, 369, 380, 390, 404, 419, 423, 445, 453, 464, 473, 497, 507, 527, 530, 540, 562, 577, 589, 611, 638, 670, 704], "q = (0, 1/2, 0)": [73, 76, 80, 88, 98, 100, 104, 114, 132, 132, 137, 147, 148, 163, 184, 187, 200, 205, 210, 217, 236, 254, 268, 276, 285, 290, 294, 306, 306, 318, 322, 336, 344, 350, 359, 365, 385, 389, 405, 407, 428, 434, 461, 467, 485, 495, 503, 513, 534, 547, 552, 573, 583, 618, 645, 659, 707]}, "dispersion_cm-1": {"(ζ, 0, 0)": {"ζ = 0": [0, 0, 0, 91, 99, 107, 117, 121, 125, 131, 147, 156, 160, 164, 179, 183, 192, 196, 215, 218, 234, 259, 268, 277, 285, 292, 305, 318, 321, 329, 334, 335, 348, 357, 362, 372, 378, 391, 396, 403, 407, 437, 459, 467, 479, 491, 506, 513, 537, 543, 554, 571, 581, 612, 637, 662, 704], "ζ = 1/4*": [43, 46, 78, 93, 97, 105, 112, 117, 123, 130, 143, 146, 151, 164, 172, 189, 191, 203, 215, 228, 235, 253, 263, 276, 283, 289, 303, 310, 317, 325, 333, 337, 348, 355, 360, 370, 378, 390, 401, 408, 425, 437, 454, 464, 480, 487, 505, 520, 534, 542, 557, 571, 590, 613, 634, 665, 705], "ζ = 1/2": [70, 80, 85, 85, 100, 101, 110, 121, 123, 129, 132, 144, 152, 159, 175, 179, 197, 210, 220, 225, 233, 246, 261, 275, 284, 295, 299, 306, 307, 323, 332, 336, 348, 353, 362, 365, 378, 390, 408, 411, 432, 448, 453, 460, 474, 485, 508, 525, 533, 537, 555, 578, 596, 611, 632, 667, 706]}, "(0, ζ, 0)": {"ζ = 0": [0, 0, 0, 91, 98, 107, 120, 121, 126, 132, 150, 157, 161, 164, 179, 182, 191, 197, 214, 218, 233, 259, 270, 281, 288, 290, 301, 317, 319, 324, 333, 336, 347, 354, 363, 368, 379, 389, 396, 404, 406, 435, 459, 468, 479, 493, 508, 515, 536, 544, 552, 565, 577, 614, 650, 657, 702], "ζ = 1/4*": [43, 44, 74, 89, 97, 108, 112, 119, 124, 128, 139, 147, 158, 168, 182, 188, 193, 200, 211, 220, 234, 259, 268, 278, 287, 293, 299, 306, 313, 317, 329, 337, 345, 354, 362, 367, 380, 386, 398, 412, 420, 428, 461, 469, 483, 494, 504, 512, 536, 546, 551, 568, 580, 617, 647, 658, 704], "ζ = 1/2": [73, 76, 80, 88, 98, 100, 104, 114, 132, 132, 137, 147, 148, 163, 184, 187, 200, 205, 210, 217, 236, 254, 268, 276, 285, 290, 294, 306, 306, 318, 322, 336, 344, 350, 359, 365, 385, 389, 405, 407, 428, 434, 461, 467, 485, 495, 503, 513, 534, 547, 552, 573, 583, 618, 645, 659, 707]}, "(0, 0, ζ)": {"ζ = 0": [0, 0, 0, 91, 98, 110, 118, 121, 125, 132, 149, 158, 160, 165, 181, 182, 192, 195, 215, 226, 233, 258, 269, 273, 286, 288, 300, 316, 319, 323, 331, 336, 343, 359, 366, 371, 380, 390, 395, 404, 407, 434, 457, 468, 479, 493, 508, 513, 538, 541, 544, 571, 584, 623, 644, 658, 702], "ζ = 1/4*": [39, 45, 69, 94, 97, 108, 113, 116, 120, 128, 141, 151, 156, 170, 177, 184, 195, 201, 214, 227, 237, 257, 268, 273, 286, 290, 296, 307, 312, 319, 323, 331, 343, 355, 362, 379, 386, 397, 401, 407, 418, 436, 446, 468, 479, 489, 507, 516, 535, 537, 553, 570, 590, 625, 644, 660, 702], "ζ = 1/2": [69, 76, 81, 85, 95, 101, 107, 119, 124, 130, 136, 144, 151, 169, 177, 185, 196, 207, 211, 232, 238, 255, 261, 274, 284, 294, 298, 300, 304, 315, 320, 323, 340, 351, 369, 373, 394, 398, 406, 412, 429, 436, 446, 467, 473, 486, 507, 518, 532, 537, 558, 570, 595, 627, 644, 662, 702]}}, "density_of_states": {"bin_width_cm-1": 40, "percent_of_modes": [0, 3, 10, 9, 7, 7, 6, 10, 7, 7, 6, 5, 5, 6, 3, 2, 3, 2]}, "mean_frequency_cm-1": 324, "mean_frequency_by_element_cm-1": {"Gd": 143, "Zr": 216, "O": 412}, "debye_temperature_of_the_mean_frequency_K": 622, "widest_gap_cm-1": 30, "branch_groups": [{"branches": 56, "range_cm-1": [0, 670], "kinetic_energy_percent": {"O": 63, "Gd": 21, "Zr": 16}}, {"branches": 1, "range_cm-1": [700, 708], "kinetic_energy_percent": {"O": 98}}], "zero_point_energy_meV_per_atom": 60.3, "vibrational_free_energy_meV_per_atom": {"50 K": 60, "100 K": 58, "200 K": 49, "298 K": 31, "600 K": -61, "1000 K": -239}, "vibrational_entropy_J_per_K_mol_atoms": {"50 K": 1.4, "100 K": 5.2, "200 K": 13.7, "298 K": 20.9, "600 K": 36.3, "1000 K": 48.6}, "isochoric_heat_capacity_J_per_K_mol_atoms": {"50 K": 3.2, "100 K": 8.5, "200 K": 16.1, "298 K": 19.9, "600 K": 23.4, "1000 K": 24.4}, "isochoric_specific_heat_at_298_K_J_per_g_K": 0.345, "mean_on_site_force_constant_N_per_m": {"Gd": 240, "Zr": 316, "O": 179}, "rms_displacement_along_one_axis_at_298_K_Å": {"Gd": 0.065, "Zr": 0.063, "O": 0.079}, "rms_displacement_along_one_axis_at_0_K_Å": {"Gd": 0.03, "Zr": 0.033, "O": 0.055}, "rms_displacement_by_axis_at_298_K_Å": {"Gd": {"a": 0.064, "b": 0.065, "c": 0.067}, "Zr": {"a": 0.061, "b": 0.065, "c": 0.064}, "O": {"a": 0.076, "b": 0.08, "c": 0.083}}}, "ground_state": {"method": "r²SCAN", "program": "dft", "energy_above_hull_meV_per_atom": 10, "magnetic_order": "ferrimagnetic"}, "notes_on_the_results": {"notes": ["The zone's boundary is listed only where a wave doubles the cell. The softest mode there has 60% of its kinetic energy on Gd, 21% on O and 19% on Zr. O moves furthest.", "The remaining notes are on the crystal's structure and ground state.", "The crystal lies 10 meV per atom above another structure of this formula, one built by analogy with a form of Y₄Zr₃O₁₂, in space group P-1.", "Its opposed Gd moments are equal, as in an antiferromagnet, and it counts as ferrimagnetic only because no symmetry relates their sites."]}, "run_times": {"this_property": ["r²SCAN single point, 514 runs (spin-polarised): from 20 s (19 atoms, 4×4×4 k-mesh) to 1.8 min (38 atoms, 32 k-points) on 16 vCPUs, summing to 8.2 h.", "PBEsol single point (19 atoms, 48 k-points, spin-polarised): 43 s on 4 vCPUs (AMD EPYC).", "PBEsol single point (19 atoms, 168 k-points, spin-polarised): 73 s on 16 vCPUs (Intel Xeon).", "PBEsol relaxation (19 atoms, 48 k-points, spin-polarised, 6 steps): 29 s on 16 vCPUs (AMD EPYC).", "PBEsol single point with band energies, 3 runs (19 atoms, 168 k-points, spin-polarised): from 48 s (bands at 82 k-points) to 91 s (bands at 157 k-points) on 16 vCPUs (AMD EPYC), summing to 3.3 min.", "PBEsol DFPT permittivity and Born charges with their ground state (19 atoms, 48 k-points, 4×4×4 k-mesh for the field's response in a reduced basis, spin-polarised): 3.6 min on 16 vCPUs (AMD EPYC).", "phonopy, phonon spectrum and thermal properties from given force constants (19 atoms): 9 s on 4 vCPUs (AMD EPYC).", "phonopy, phonon density of states from given force constants (19 atoms): 5 s on 4 vCPUs (AMD EPYC).", "phonopy, phonon dispersion from given force constants (19 atoms): 1 s on 4 vCPUs (AMD EPYC).", "Together these used 134 vCPU-hours."]}}